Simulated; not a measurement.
{"title": "Ta dissolved in TiN", "series": ["Guests in TiN, between the sites", "Guests in TiN, on the Ti site", "Ta in conducting nitrides, between the sites", "Ta in conducting nitrides, on a metal's site"], "method": "Plane-wave PAW DFT in our DFT code, in a neutral periodic cell of the ideal crystal, of fixed size, at 0 K, with no zero-point energy or spin–orbit coupling. The learned potential PET-OMat-S 1.0 proposed starting structures, and gives none of the values. r²SCAN relaxed them with quicker settings: a 2×2×2 k-mesh, a smearing of 0.2 eV, coarser grids, larger cores for a host's late metals, and plane waves that fade out around 390 eV. r²SCAN's energies are single points at those structures, on a 6×6×6 mesh (interpolated from a coarser one) with that cutoff at 510 eV and a search for lower electronic and magnetic states, and are extrapolated from a smearing of 0.1 eV to none. PBEsol, RPBE and optB86b-vdW gave single points on the coarse mesh, with spin only where r²SCAN has moments and with those structures stretched to each one's own lattice, and take r²SCAN's correction for the mesh. Tantalum has 13 valence electrons.", "definitions": "A solution energy is that of putting one guest atom in the crystal, and is positive where that costs energy. The guest comes from body-centred cubic Ta. A removed host atom goes to a reservoir at either of two limits. Each is where the host meets that pure element (hexagonal close-packed Ti; N₂ gas) or, if that comes first, where the other element's vacancies cost nothing. Each method has its own limits, which are named as in r²SCAN. These are outer bounds, which ignore antisites, the host's other compounds and any that the guest would form. A relaxation volume is by how much the defect would swell a free crystal, from the cell's pressure. The strain energy is roughly what that swelling would take off the solution energy, and hasn't been taken off. A route's highest saddle includes the making of any vacancy, and so is its activation energy in equilibrium, along its easiest direction. Routes and sites that aren't listed aren't compared, and may be lower.", "known_errors": "These solution energies haven't been checked against measurements. Interstitials' barriers in compounds haven't been checked against measurements. In tests, a final mesh 1.6 times as dense moved 9 solution energies by 0.03 eV on average (0.9% of their size, and 0.06 eV at most). Cells of twice the size moved 15 solution energies by 0.05 eV on average (1.4% of their size, and 0.19 eV at most). VASP in our DFT code's place moved 9 solution energies by 0.01 eV on average (0.3% of their size, and 0.03 eV at most).", "doubts": ["Some of these results are doubtful; see the notes after them."], "host": {"name": "TiN", "structure": "rock salt", "space_group": "Fm-3m (225)", "r²SCAN lattice constants, Å": [4.232, 4.232, 4.232], "r²SCAN bulk modulus, GPa": 296, "supercell": "128 sites, at least 11.97 Å from their images", "formation energy, eV per atom": {"r²SCAN": -1.95, "PBEsol": -1.93, "RPBE": -1.52, "optB86b-vdW": -1.94}, "r²SCAN mean Bader charges, e": {"Ti": 1.83, "N": -1.83}, "r²SCAN chemical potentials, in eV from the pure elements'": {"Ti-rich (where N vacancies cost nothing)": {"Ti": -0.89, "N": -3.01}, "N-rich (where Ti vacancies cost nothing)": {"Ti": -3.11, "N": -0.8}}}, "sites": {"on the Ti site": {"solution energy, eV": {"against pure Ti": {"r²SCAN": 1.7, "PBEsol": 1.51, "RPBE": 1.47, "optB86b-vdW": 1.55}, "Ti-rich (where N vacancies cost nothing)": {"r²SCAN": 0.81, "PBEsol": 0.42, "RPBE": 0.49, "optB86b-vdW": 0.61}, "N-rich (where Ti vacancies cost nothing)": {"r²SCAN": -1.41, "PBEsol": -2.11, "RPBE": -1.28, "optB86b-vdW": -1.91}}, "agreement": "r²SCAN, PBEsol, RPBE and optB86b-vdW put its value against pure Ti from 1.47 to 1.70 eV, a spread of 14% of r²SCAN's value.", "in r²SCAN": {"guest's nearest atoms' distances, Å": {"N": [2.14, 2.14, 2.14, 2.14, 2.14, 2.14]}, "guest's Bader charge, e": 2.18, "guest's Bader volume, Å³": 10.2, "guest's moment, μB": 0.0, "relaxation volume, Å³": 2.7, "those distances in the perfect crystal, Å": {"N": [2.12, 2.12, 2.12, 2.12, 2.12, 2.12]}, "guest's distance from the site, Å": 0.0, "largest move of a host atom, Å": 0.02, "strain energy of the fixed cell, eV": 0.01, "atoms around the guest (x y z from it, Å)": "N 0.00 2.13 0.00; N 0.00 0.00 -2.14; N 0.00 -2.14 0.00; N -2.14 0.00 0.00; N 0.00 0.00 2.14; N 2.14 0.00 0.00; Ti 2.13 2.13 0.00; Ti -2.13 2.13 0.00; Ti -2.13 -2.13 0.00; Ti 0.00 2.13 2.13; Ti -2.13 0.00 -2.13; Ti 2.13 -2.13 0.00; Ti 2.13 0.00 2.13; Ti 0.00 -2.13 -2.13; Ti -2.13 0.00 2.13; Ti 0.00 2.13 -2.13; Ti 2.13 0.00 -2.13; Ti 0.00 -2.13 2.13"}}, "added, as an interstitial": {"solution energy, eV": {"r²SCAN": 10.47, "PBEsol": 10.05, "RPBE": 9.73, "optB86b-vdW": 9.92}, "agreement": "r²SCAN, PBEsol, RPBE and optB86b-vdW put it from 9.73 to 10.47 eV, a spread of 7% of r²SCAN's value.", "in r²SCAN": {"form": "The guest is on a site of Ti, 0.09 Å from its centre. Empty or shared site: Ti (2.9 Å from the guest). An atom of Ti (3.0 Å from the guest) lies off the sites, 1.92 Å from an atom of N. An atom of Ti (3.0 Å from the guest) lies off the sites, 1.92 Å from an atom of N.", "guest's nearest atoms' distances, Å": {"N": [2.15, 2.15, 2.15, 2.16, 2.18, 2.18]}, "guest's Bader charge, e": 2.06, "guest's Bader volume, Å³": 10.8, "guest's moment, μB": 0.0, "relaxation volume, Å³": 23.5, "atoms around the guest (x y z from it, Å)": "N 2.14 -0.07 -0.06; N -2.14 -0.06 -0.07; N 0.04 -0.31 2.13; N -0.04 2.13 -0.32; N 0.00 -2.18 -0.07; N 0.00 -0.07 -2.18; Ti 2.10 2.06 -0.04; Ti -2.10 -0.04 2.06; Ti -0.57 2.59 1.47; Ti 0.57 1.48 2.60; Ti -2.13 -2.18 -0.06; Ti -0.02 -2.25 2.06; Ti 0.02 2.06 -2.25; Ti 2.13 -0.06 -2.19; Ti -2.12 -0.07 -2.20; Ti 2.12 -2.20 -0.08; Ti 2.28 -0.22 2.04; Ti -2.28 2.04 -0.22; Ti 0.00 -2.20 -2.20", "strain energy of the fixed cell, eV": 0.42}}}, "compared": {"Ti-rich (where N vacancies cost nothing)": {"lowest of these sites": {"r²SCAN": "Ti site", "PBEsol": "Ti site", "RPBE": "Ti site", "optB86b-vdW": "Ti site"}, "each route's highest saddle over the guest on its lowest site, eV": {"as an interstitial": {"r²SCAN": 12.11, "PBEsol": 12.29, "RPBE": 11.48, "optB86b-vdW": 11.84}}}, "N-rich (where Ti vacancies cost nothing)": {"lowest of these sites": {"r²SCAN": "Ti site", "PBEsol": "Ti site", "RPBE": "Ti site", "optB86b-vdW": "Ti site"}, "each route's highest saddle over the guest on its lowest site, eV": {"as an interstitial": {"r²SCAN": 14.32, "PBEsol": 14.82, "RPBE": 13.24, "optB86b-vdW": 14.35}}}}, "notes_on_the_results": {"doubts": ["The route as an interstitial has doubts, which its own record lists."]}, "run_times": ["r²SCAN relaxation of the perfect supercell, in our DFT code (128 atoms): 56 s on 16 vCPUs (AMD EPYC).", "r²SCAN single points at the full cutoff, on the fine mesh with a search for lower electronic states, and on the coarse mesh, in our DFT code, 5 runs (128 to 129 atoms): 329 to 919 s each on 32 vCPUs (AMD EPYC, Intel Xeon).", "single points in PBEsol, RPBE, optB86b-vdW, in our DFT code, 3 runs (128 to 129 atoms): 128 to 1,734 s each on 8 vCPUs (AMD EPYC, Intel Xeon).", "relaxations of a reference crystal or molecule in each functional, in our DFT code, 8 runs (1 to 2 atoms): 5 to 13 s each on 8 vCPUs (AMD EPYC).", "a search for single sites' forms with the learned potential PET-OMat-S 1.0, which only proposes structures (128 atoms): 51 s on 4 vCPUs (AMD EPYC).", "r²SCAN relaxations of one site, in our DFT code (128 atoms): 160 s on 8 vCPUs (AMD EPYC).", "a search for forms and paths with the learned potential PET-OMat-S 1.0, which only proposes structures (129 atoms): 1,720 s on 8 vCPUs (Intel Xeon).", "a stretch of the search for the lowest path, which is many r²SCAN relaxations and elastic bands, in our DFT code, 7 runs (129 atoms): 6 to 4,459 s each on 16 vCPUs (AMD EPYC, Intel Xeon)."]}